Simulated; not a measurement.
{"series": "Wet etching by F⁻, with 4 further water molecules: Si–SiH₃, with H or OH on the centre", "what_changes": "the number of OH groups on the centre", "about": "These values are gathered from the members' own records, and the series may have further members that aren't given here. A pair of members is compared in the methods that have both. The methods disagree on it if two put it in opposite orders, each by more than any stated margin, and it's otherwise too close to tell if one is within that margin. Signs are counted likewise. A percentage is null where the mean size is within the margin. Agreement between methods doesn't show that they're right.", "quantities": [{"quantity": "the free-energy barrier at 25 °C, in kJ/mol, as the largest rise from the separate reactants, their complex or an intermediate", "methods_and_checks": ["Each cluster is a free molecule, whose name gives the bond that breaks after a dash, or as atoms 1 and 2 of its SMILES, and one step's rate isn't a film's etch rate. The functionals' values are def2-TZVPD single points by PySCF 2.15.1, in SMD water unless another continuum is named, on B3LYP-D4's structures, which a learned potential proposed, and with B3LYP-D4's vibrations. Any CCSD(T) is Psi4 1.11's DLPNO, with MP2's correction to the basis limit and ωB97M-V's solvation. The separate reactants are the cluster alone, and the etchant with its waters, each at 1 mol/L but for water, which is pure. Every method's barrier is along the path whose top is the lowest found by ωB97M-V, though it may start from a minimum beside that path, and every method's highest free energy is on that same path, which needn't be the lowest by the other methods. These calculations missed their check against measurements. ωB97M-V's barriers are 13 kJ/mol (17%) off on average for molecules in water, and order 49 of 53 clearly different pairs rightly, but its differences are about as far off as the measured ones are large. Against films' etch rates it's 27 kJ/mol (30%) off for Si, Ge and their compounds, and 44 (54%) too low for metals' oxides. It orders only 24 of 35 clear pairs of films rightly, and wrongly makes nitride faster than silica in dilute HF, and Ge slower than Si in H₂O₂."], "members": [{"member": "SiH₃–SiH₃", "note": "Associative. Its record lists a doubt.", "ωB97M-V": 99.5, "PBE0-D3(BJ)": 108.0, "r²SCAN-D4": 105.0, "LC-ωPBE-D3(BJ)": 123.5, "CCSD(T)": 108.4, "ωB97M-V in C-PCM": 93.9}, {"member": "Si(OH)₃–SiH₃", "note": "Associative.", "ωB97M-V": 58.5, "PBE0-D3(BJ)": 61.6, "r²SCAN-D4": 56.2, "LC-ωPBE-D3(BJ)": 83.8, "CCSD(T)": 68.6, "ωB97M-V in C-PCM": 46.8}], "agreement": {"margin": 4.0, "all methods": {"on_each_member's_sign": {"agree": 2, "disagree": 0}, "on_each_pair's_order": {"agree": 1, "disagree": 0}}, "PBE0-D3(BJ) against ωB97M-V": {"on_each_member's_sign": {"agree": 2, "disagree": 0}, "on_each_pair's_order": {"agree": 1, "disagree": 0}, "mean_difference": 5.8, "mean_absolute_difference_as_percent_of_the_mean_size": 7.3, "mean_absolute_difference_in_changes_between_members_as_percent_of_their_mean_size": 13.2}, "r²SCAN-D4 against ωB97M-V": {"on_each_member's_sign": {"agree": 2, "disagree": 0}, "on_each_pair's_order": {"agree": 1, "disagree": 0}, "mean_difference": 1.6, "mean_absolute_difference_as_percent_of_the_mean_size": 4.9, "mean_absolute_difference_in_changes_between_members_as_percent_of_their_mean_size": 19.0}, "LC-ωPBE-D3(BJ) against ωB97M-V": {"on_each_member's_sign": {"agree": 2, "disagree": 0}, "on_each_pair's_order": {"agree": 1, "disagree": 0}, "mean_difference": 24.6, "mean_absolute_difference_as_percent_of_the_mean_size": 31.2, "mean_absolute_difference_in_changes_between_members_as_percent_of_their_mean_size": 3.2}, "CCSD(T) against ωB97M-V": {"on_each_member's_sign": {"agree": 2, "disagree": 0}, "on_each_pair's_order": {"agree": 1, "disagree": 0}, "mean_difference": 9.5, "mean_absolute_difference_as_percent_of_the_mean_size": 12.0, "mean_absolute_difference_in_changes_between_members_as_percent_of_their_mean_size": 2.9}, "ωB97M-V in C-PCM against ωB97M-V": {"on_each_member's_sign": {"agree": 2, "disagree": 0}, "on_each_pair's_order": {"agree": 1, "disagree": 0}, "mean_difference": -8.65, "mean_absolute_difference_as_percent_of_the_mean_size": 10.9, "mean_absolute_difference_in_changes_between_members_as_percent_of_their_mean_size": 14.9}}}, {"quantity": "the path's highest free energy above the separate reactants at 25 °C, in kJ/mol", "methods_and_checks": ["Each cluster is a free molecule, whose name gives the bond that breaks after a dash, or as atoms 1 and 2 of its SMILES, and one step's rate isn't a film's etch rate. The functionals' values are def2-TZVPD single points by PySCF 2.15.1, in SMD water unless another continuum is named, on B3LYP-D4's structures, which a learned potential proposed, and with B3LYP-D4's vibrations. Any CCSD(T) is Psi4 1.11's DLPNO, with MP2's correction to the basis limit and ωB97M-V's solvation. The separate reactants are the cluster alone, and the etchant with its waters, each at 1 mol/L but for water, which is pure. Every method's barrier is along the path whose top is the lowest found by ωB97M-V, though it may start from a minimum beside that path, and every method's highest free energy is on that same path, which needn't be the lowest by the other methods. These calculations missed their check against measurements. ωB97M-V's barriers are 13 kJ/mol (17%) off on average for molecules in water, and order 49 of 53 clearly different pairs rightly, but its differences are about as far off as the measured ones are large. Against films' etch rates it's 27 kJ/mol (30%) off for Si, Ge and their compounds, and 44 (54%) too low for metals' oxides. It orders only 24 of 35 clear pairs of films rightly, and wrongly makes nitride faster than silica in dilute HF, and Ge slower than Si in H₂O₂."], "members": [{"member": "SiH₃–SiH₃", "ωB97M-V": 99.5, "PBE0-D3(BJ)": 108.0, "r²SCAN-D4": 105.0, "LC-ωPBE-D3(BJ)": 123.5, "CCSD(T)": 108.4, "ωB97M-V in C-PCM": 93.9}, {"member": "Si(OH)₃–SiH₃", "ωB97M-V": 58.5, "PBE0-D3(BJ)": 61.6, "r²SCAN-D4": 56.2, "LC-ωPBE-D3(BJ)": 83.8, "CCSD(T)": 68.6, "ωB97M-V in C-PCM": 46.8}], "agreement": {"margin": 4.0, "all methods": {"on_each_member's_sign": {"agree": 2, "disagree": 0}, "on_each_pair's_order": {"agree": 1, "disagree": 0}}, "PBE0-D3(BJ) against ωB97M-V": {"on_each_member's_sign": {"agree": 2, "disagree": 0}, "on_each_pair's_order": {"agree": 1, "disagree": 0}, "mean_difference": 5.8, "mean_absolute_difference_as_percent_of_the_mean_size": 7.3, "mean_absolute_difference_in_changes_between_members_as_percent_of_their_mean_size": 13.2}, "r²SCAN-D4 against ωB97M-V": {"on_each_member's_sign": {"agree": 2, "disagree": 0}, "on_each_pair's_order": {"agree": 1, "disagree": 0}, "mean_difference": 1.6, "mean_absolute_difference_as_percent_of_the_mean_size": 4.9, "mean_absolute_difference_in_changes_between_members_as_percent_of_their_mean_size": 19.0}, "LC-ωPBE-D3(BJ) against ωB97M-V": {"on_each_member's_sign": {"agree": 2, "disagree": 0}, "on_each_pair's_order": {"agree": 1, "disagree": 0}, "mean_difference": 24.6, "mean_absolute_difference_as_percent_of_the_mean_size": 31.2, "mean_absolute_difference_in_changes_between_members_as_percent_of_their_mean_size": 3.2}, "CCSD(T) against ωB97M-V": {"on_each_member's_sign": {"agree": 2, "disagree": 0}, "on_each_pair's_order": {"agree": 1, "disagree": 0}, "mean_difference": 9.5, "mean_absolute_difference_as_percent_of_the_mean_size": 12.0, "mean_absolute_difference_in_changes_between_members_as_percent_of_their_mean_size": 2.9}, "ωB97M-V in C-PCM against ωB97M-V": {"on_each_member's_sign": {"agree": 2, "disagree": 0}, "on_each_pair's_order": {"agree": 1, "disagree": 0}, "mean_difference": -8.65, "mean_absolute_difference_as_percent_of_the_mean_size": 10.9, "mean_absolute_difference_in_changes_between_members_as_percent_of_their_mean_size": 14.9}}}]}